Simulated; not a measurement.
{"formula": "Ra3HgGe2O8", "space_group": "P-3m1", "property": "band gap", "method": {"name": "HSE06, without phonons or spin–orbit coupling, but for the values that name the coupling", "program": "dft", "known_error": "In our tests on 31 oxides and halides of Zn, Cd, Ga, In, Ge, Sn or Sb, HSE06's gap was nearly always narrower than the measured one, by 0.55 eV on average."}, "notes": ["HSE06's band edges were sought on its k-mesh, at points where the ground state's bands lie at or near their edges, and where its own levels pointed to a narrower gap. So a place that symmetry doesn't fix is usually taken from those bands, and is only rough.", "The change that spin–orbit coupling makes to the gap is from HSE06 made self-consistent with it.", "Coordinates of k are in the reciprocal axes of the conventional cell.", "The remaining notes are on the crystal's structure and ground state.", "Nearly all the compounds of Ra from which the hull is built are copies of like elements' compounds, so a missing competing phase is likelier than usual."], "values": {"band_gap_eV": 3.24, "gap_type": "indirect", "valence_top_at": "A", "conduction_bottom_at": "Γ", "least_direct_gap_eV": 3.46, "least_direct_gap_at": "near k = (0.02, 0.01, 0.07)", "band_gap_with_spin_orbit_eV": 3.2, "least_direct_gap_with_spin_orbit_eV": 3.41}, "structure": {"cell": {"a": 5.968, "c": 7.722}, "sites": [["Ra", "1a", 0, 0, 0], ["Ra", "2d", "1/3", "2/3", 0.3371], ["Hg", "1b", 0, 0, 0.5], ["Ge", "2d", "1/3", "2/3", 0.7853], ["O", "2d", "1/3", "2/3", 0.0081], ["O", "6i", 0.1745, 0.8255, 0.6979]], "relaxed_in": "r²SCAN", "starting_structure": "a guess, made by putting other elements into a known structure and scaling its cell"}, "ground_state": {"method": "r²SCAN", "program": "dft", "energy_above_hull_meV_per_atom": 46, "band_gap_eV": 2.27, "band_gap_with_spin_orbit_eV": 2.24, "magnetic_order": "none"}, "run_times": {"this_property": ["HSE06 single point with band energies, 2 runs (14 atoms): 15 s (18 k-points, bands at 1 k-point) and 28 s (36 k-points, bands at 4 k-points) on 16 vCPUs (Intel Xeon).", "HSE06+SOC single point with band energies (14 atoms, 18 k-points, bands at 1 k-point): 5.3 min on 32 vCPUs (Intel Xeon).", "Together these used 3.0 vCPU-hours."]}}